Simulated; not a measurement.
{"formula": "SrGe2P2", "space_group": "P4_2mc", "property": "elastic stiffness", "method": {"name": "r²SCAN, from the stresses under strains of about 1% with the atoms relaxed, at 0 K", "program": "dft", "known_error": "In our tests of r²SCAN on semiconductors and insulators without moments, the bulk modulus was typically 6% from the measured one (167 crystals), and the shear modulus 4%, mostly too high (57)."}, "notes": ["The constants are the independent ones, in Voigt's notation, with x along a and y in the plane of a and b.", "The first three moduli are a polycrystal's, as Hill's means of Reuss's and Voigt's bounds, and they give the sound speeds and the Debye temperature. The hydrostatic bulk modulus is a single crystal's, in the limit of zero pressure. The minimum conductivity is Cahill's estimate of what vibrations alone would carry in the same solid fully disordered, at high temperature, and isn't the crystal's.", "An elastically stable crystal can still have unstable vibrations."], "structure": {"cell": {"a": 7.532, "c": 8.321}, "sites": [["Sr", "2a", 0, 0, 0], ["Sr", "2c", 0, 0.5, 0.0297], ["Ge", "4e", 0.1655, 0.5, 0.6195], ["Ge", "4e", 0.3301, 0.5, 0.3674], ["P", "8f", 0.2302, 0.2433, 0.7603]], "relaxed_in": "r²SCAN", "starting_structure": "a guess, made by putting other elements into another crystal's structure, and relaxing or resizing it with learned potentials"}, "values": {"bulk_modulus_GPa": 56.0, "shear_modulus_GPa": 31.1, "young_modulus_GPa": 78.7, "poisson_ratio": 0.27, "elastically_stable": true, "elastic_constants_GPa": {"C11": 132, "C12": 14.1, "C13": 26.7, "C33": 106, "C44": 26.5, "C66": 16.3}, "density_g_per_cm3": 4.15, "hydrostatic_bulk_modulus_GPa": 55.9, "bulk_modulus_bounds_GPa": [55.9, 56.1], "shear_modulus_bounds_GPa": [28.1, 34.0], "universal_anisotropy_index": 1.0, "bulk_over_shear_modulus": 1.8, "young_moduli_along_x_y_z_GPa": [125, 125, 96.0], "linear_compressibilities_along_x_y_z_per_TPa": [5.64, 5.64, 6.61], "longitudinal_sound_speed_km_per_s": 4.85, "transverse_sound_speed_km_per_s": 2.74, "mean_sound_speed_km_per_s": 3.04, "debye_temperature_K": 316, "minimum_lattice_thermal_conductivity_W_per_m_K": 0.7}, "ground_state": {"method": "r²SCAN", "program": "dft", "energy_above_hull_meV_per_atom": 21, "magnetic_order": "none"}, "notes_on_the_results": {"notes": ["The remaining notes are on the crystal's structure and ground state.", "At its size, the gap in r²SCAN is typically 20 to 40% too narrow, by our tests, and can be under half the real one."]}, "run_times": {"this_property": ["r²SCAN relaxation in a fixed cell for the elastic constants, 5 runs (20 atoms, 108 k-points): from 34 s (3 steps) to 97 s (6 steps) on 16 vCPUs (Intel Xeon), summing to 5.4 min."]}}